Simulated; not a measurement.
{"property": "segregation of a dopant, solute or vacancy to a planar fault", "host": "CdS", "host_structure": "wurtzite", "fault": "I2 stacking fault on (0 0 0 1)", "guest": "Be on a site of Cd, neutral", "series": ["Guests on sites of Cd at the I2 stacking fault on (0 0 0 1) in wurtzite CdS"], "definition": "A segregation energy is that of the cell with the guest at a site, less that with it at the reference, 13.1 Å from the fault's middle. A negative one means that the fault binds the guest. The record is for this charge alone, which needn't be the stable one.", "method": "r²SCAN, with plane waves and PAW, in a fixed periodic cell of 192 sites, in which the faults lie 27 Å apart and the guest 14.4 Å from its images. The learned potential PET-MAD, which knows no charge, relaxed 20 starts, with the guest or its neighbours pushed off each site. r²SCAN relaxed every atom, from each ideal site, shaken and without symmetry. The plane waves faded out smoothly about a cutoff of 390 eV, with Gaussian smearing of 0.01 eV, and energies are taken to zero width. The k-mesh was 2×2×1, shifted off Γ. The DFT code's search for lower electronic states ran on each final structure, and included magnetic ones. HSE06 and PBEsol repeated the main sites as single points on r²SCAN's structures, at 300 and 300 eV. The structures were scaled by 0.991 for PBEsol, which brings the pure host to that functional's own volume. There is no spin–orbit coupling, and no vibration or temperature. Neighbours are listed out to 3.10 Å, or to 1.22 times the nearest one's distance if that is more.", "known_errors": "No segregation energy has been checked against a measurement. Wider or longer cells moved ten guests' energies by 0.003 eV (3%) on average, and at most by 0.019. A search with about three times the starts, and harder shakes, changed one of 32 cases drawn at random by over 0.01 eV: an interstitial H, by 0.08. None of those guests had a lone pair.", "segregation_energy_on_the_site_nearest_the_fault's_middle_eV": {"r2SCAN": -0.006, "HSE06": -0.003, "PBEsol": -0.007}, "agreement": "Every method is within 0.01 of zero.", "lowest_site_near_the_fault": {"height_ang": -2.97, "segregation_energy_eV": {"r2SCAN": -0.015, "HSE06": -0.014, "PBEsol": -0.017}}, "sites": [{"height_ang": 0.42, "segregation_energy_eV": {"r2SCAN": -0.006, "HSE06": -0.003, "PBEsol": -0.007}, "r2SCAN": {"without_the_guest": {"stacking": "cubic", "neighbours_ang": "3 S at 2.545, 1 S at 2.550", "bader_charge_e": 0.94}, "neighbours_ang": "1 S at 2.179, 3 S at 2.188", "move_off_the_site_ang": 0.01, "bader_charge_e": 1.69, "gap_on_a_mesh_that_misses_the_band_edges_eV": 2.19}}, {"height_ang": -2.97, "segregation_energy_eV": {"r2SCAN": -0.015, "HSE06": -0.014, "PBEsol": -0.017}, "r2SCAN": {"without_the_guest": {"stacking": "cubic", "neighbours_ang": "3 S at 2.544, 1 S at 2.550", "bader_charge_e": 0.94}, "neighbours_ang": "1 S at 2.178, 3 S at 2.187", "move_off_the_site_ang": 0.01, "bader_charge_e": 1.68, "gap_on_a_mesh_that_misses_the_band_edges_eV": 2.2}}, {"height_ang": 3.8, "segregation_energy_eV": {"r2SCAN": 0.006}, "r2SCAN": {"without_the_guest": {"stacking": "hexagonal", "neighbours_ang": "4 S at 2.547", "bader_charge_e": 0.94}, "neighbours_ang": "3 S at 2.188, 1 S at 2.190", "move_off_the_site_ang": 0.02, "bader_charge_e": 1.69, "gap_on_a_mesh_that_misses_the_band_edges_eV": 2.17}}, {"height_ang": 10.57, "segregation_energy_eV": {"r2SCAN": 0.0}, "r2SCAN": {"without_the_guest": {"stacking": "hexagonal", "neighbours_ang": "4 S at 2.546", "bader_charge_e": 0.95}, "neighbours_ang": "4 S at 2.187", "move_off_the_site_ang": 0.01, "bader_charge_e": 1.69, "gap_on_a_mesh_that_misses_the_band_edges_eV": 2.16}}, {"height_ang": -13.12, "role": "the reference", "stands_at_eV": 0.0, "r2SCAN": {"without_the_guest": {"stacking": "hexagonal", "neighbours_ang": "4 S at 2.546", "bader_charge_e": 0.95}, "neighbours_ang": "4 S at 2.187", "move_off_the_site_ang": 0.01, "bader_charge_e": 1.69, "gap_on_a_mesh_that_misses_the_band_edges_eV": 2.17}}], "change_in_the_fault's_energy_for_each_percent_of_those_sites_mJ_per_m2": {"about": "It's an estimate for dilute guests spread at random, with no segregation. One part sums the energies on the 3 atomic planes of Cd nearest the fault, and is uncertain by about 0.2, from the reference alone. The other is from the fault's own stress, as each per cent changes the lattice by −0.183%, taken as alike along all axes.", "r2SCAN": -0.6, "its_parts": {"from_the_sites": -0.2, "from_the_lattice": -0.4}}, "relaxation_volume_at_the_reference_from_the_cell's_pressure_r2SCAN_ang3": -27.9, "clean_fault_r2SCAN": {"energy_mJ_per_m2": 12.5, "expansion_along_the_normal_ang": 0.011, "volume_for_each_site_ang3": 25.41}, "perfect_crystal_r2SCAN": {"space_group": "P6_3mc (186)", "unstrained_cell_to_which_the_indices_refer": {"a_ang": 4.164, "b_ang": 4.164, "c_ang": 6.765, "alpha": 90.0, "beta": 90.0, "gamma": 120.0}, "bulk_modulus_at_fixed_shape_and_sites_GPa": 60, "unstrained_gap_eV": 1.64}, "structures_r2SCAN": {"about": "The atoms are those nearest the guest, in Å from it, with z along the fault's normal.", "cell_ang": [[12.492, -7.212, 0.0], [0.0, 14.424, 0.0], [-2.082, -1.202, 27.071]], "at_a_height_of_0.42_ang": ["Be 0.000 0.000 0.000", "S 0.000 0.000 2.179", "S -1.789 -1.033 -0.721", "S 0.000 2.066 -0.721", "S 1.789 -1.033 -0.721", "Cd 2.019 1.165 3.271", "Cd -2.019 1.165 3.272", "Cd 0.000 -2.332 3.272", "Cd -2.017 -1.165 -3.285", "Cd 0.000 2.328 -3.285", "Cd 2.016 -1.165 -3.285", "Cd 2.026 3.504 -0.016", "Cd 4.047 0.002 -0.016", "Cd -4.047 0.002 -0.016", "Cd -2.026 3.504 -0.017", "Cd -2.022 -3.507 -0.016", "Cd 2.022 -3.507 -0.017"], "at_the_reference": ["Be 0.000 0.000 0.000", "S 0.000 0.000 2.185", "S 1.788 1.033 -0.723", "S 0.000 -2.065 -0.723", "S -1.789 1.033 -0.723", "Cd 2.017 1.165 3.276", "Cd 0.000 -2.329 3.277", "Cd -2.017 1.165 3.277", "Cd 2.020 1.166 -3.284", "Cd 0.000 -2.333 -3.284", "Cd -2.020 1.166 -3.284", "Cd 2.016 3.509 -0.017", "Cd 4.047 -0.009 -0.017", "Cd -2.031 -3.500 -0.017", "Cd 2.031 -3.501 -0.017", "Cd -4.047 -0.009 -0.017", "Cd -2.016 3.509 -0.017", "S 0.000 0.000 -4.270"]}, "run_times": ["r²SCAN relaxation of the perfect crystal, in the DFT code (4 atoms): 13 s on 8 vCPUs (AMD EPYC).", "r²SCAN relaxation of a fault, with single points of it and of the perfect crystal, in the DFT code (16 atoms): 48 s on 16 vCPUs (AMD EPYC).", "a search of a guest's sites and forms on the learned potential PET-MAD (192 atoms): 82 s on 16 vCPUs (AMD EPYC).", "r²SCAN runs of the wide cell without a guest, in the DFT code, 2 runs (192 atoms): 68 to 212 s each on 16 vCPUs (Intel Xeon).", "r²SCAN relaxation and single point of a guest at one site, in the DFT code, 5 runs (192 atoms): 369 to 2,048 s each on 16 vCPUs (AMD EPYC, Intel Xeon).", "HSE06 single points on r²SCAN's structures, in the DFT code (192 atoms): 3,357 s on 32 vCPUs (AMD EPYC 9755).", "PBEsol search for the perfect crystal's volume, in the DFT code (4 atoms): 5 s on 8 vCPUs (AMD EPYC).", "PBEsol single points on r²SCAN's structures, in the DFT code, 3 runs (192 atoms): 223 to 467 s each on 16 vCPUs (AMD EPYC, Intel Xeon)."]}